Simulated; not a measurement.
{"material": "P6₃/mmc Pm(0001) on P6₃/mmc InSe(0001)", "family": "metals on semiconductors and insulators", "design": {"substrate": "InSe", "film": "Pm", "fit": 1}, "method": "One abrupt interface between two stoichiometric slabs in vacuum, at 0 K, with the film strained to the substrate. Indices are on the axes of each space group's standard setting. Each crystal was relaxed beforehand in r²SCAN+rVV10 in VASP. The learned potential PET-MAD ranked its faces and endings, and with D3 chose the arrangement, and but for magnetic metals and some other magnets set the film's thinning and inner displacements and each slab's far face, which DFT holds as they are. r²SCAN+rVV10 in our DFT code (PAW, 480 eV, dipole correction) relaxed up to 6 Å on each side of the interface, and the same atoms of each slab alone, for up to three pairs of endings. The values are those of the pair with the highest work of separation less the cost of its two cuts, which is the potential's less what the bare slabs gain in DFT. Band edges are those of the unstrained bulk crystals in HSE06, plus any spin–orbit shift from r²SCAN in VASP, lined up by the atoms' potentials in each slab's middle, and followed to the interface along any field there.", "check_against_measurements": {"summary": "The barriers were compared with published measurements on 249 pairs, whatever face was measured and with a pair's two barriers related by its measured gap, and were 0.45 eV off for electrons and 0.53 for holes (root mean square), with the largest misses on wide gaps. Their differences between two substrates under one metal beat predicting none, though for electrons only narrowly without the gaps of over 5 eV, but those between two metals on one substrate didn't: they were 0.44 eV off against 0.38, though 70% of those measured at 0.2 eV or more had the right sign. The works were compared with those of 62 pairs, mostly from liquid drops on ceramics or glass and then raised by 28% (the median by which the solid metals' calculated surface energies exceed their liquids' measured surface tensions), and were 0.76 J/m² too high on average, most of all on nitrides, SiC and diamond, and their differences were worse than predicting none (1.04 against 0.54 J/m²). The dipole is unchecked. Where two metals' barriers were calculated to differ by 0.65 eV or more, the measured difference was typically a third of that, so a ranking of metals is the calculation's, and may not hold in real contacts. The 25 electron barriers that were calculated at 0.6 eV or less, with 1.5 eV or more for holes, were 0.5 eV too low on average. About a fifth of the library was added after this comparison: most of its magnets, ordered alloys and semimetals, every crystal of over 24 atoms, and those with Pr, Nd or a noble gas. Eleven electron barriers with those metals, seven of them Cr's, were then 0.77 eV off, or 0.43 without Cr on BN, which was 2.2 eV too low. Three more were stopped unfinished.", "properties": {"electron barrier": {"bar": "missed, with an error in a change of substrate of 0.63 eV, against a bar of 0.40 and 1.31 for predicting no change", "least_change_taken_as_resolved": "0.65 eV"}, "hole barrier": {"bar": "missed, with an error in a change of substrate of 0.80 eV, against a bar of 0.40 and 1.71 for predicting no change", "least_change_taken_as_resolved": "0.8 eV"}}, "failed": {"a barrier's change between two metals on one substrate": "an error of 0.44 eV, against a bar of 0.40 and 0.38 for predicting no change", "work of separation": "an error in a change of 1.04 J/m², against a bar of 0.45 and 0.54 for predicting no change"}}, "known_limit": "Against measurements of liquid metals on crystals with a gap, this method's works of separation did worse than predicting no change. They are those of ideal, clean faces, and can be many times the measured ones, above all on diamond, SiC and nitrides.", "warnings": ["The 4f electrons of Pm are held in the core, as for a trivalent atom, by pslibrary's PAW files with an added f projector that was set by agreement with VASP.", "Nothing tests how far the two crystals would react in time, or whether this interface could be grown. Other faces, endings or oxygen contents can give very different values."], "caution": "Some of these results are doubtful; see the notes after them.", "substrate": {"formula": "InSe", "space_group": "P6_3/mmc", "lattice_lengths_A": [4.026, 4.026, 16.911], "face": "(0001)", "cells_in_the_ending": 1, "outer_planes_before_relaxing": "Se, In at 1.3 Å", "on_the_relaxed_bare_face": "each element's outermost atom lies at a depth of 0.0 Å for Se and 1.3 Å for In", "hse06_gap_eV": 1.12, "r2scan_rvv10_gap_without_spin_orbit_coupling_eV": 0.81, "spin_orbit_coupling_included": true, "bare_ionisation_energy_eV": 5.69, "bare_electron_affinity_eV": 4.57}, "film": {"formula": "Pm", "space_group": "P6_3/mmc", "lattice_lengths_A": [3.66, 3.66, 11.747], "face": "(0001)", "cells_in_the_ending": 1, "outer_planes_before_relaxing": "Pm, Pm at 2.9 Å", "note": "The lattice lengths are the unstrained crystal's, and the bare levels the strained film's.", "bare_work_function_eV": 3.43}, "fit": "4 cells of Pm(0001) on 3 of InSe(0001), with [2-1-10] along [1-100], in 42.1 Å² and 52 atoms; the film is strained by −4.8% and −4.8% in the plane and +7.3% along its normal", "values": {"electron_barrier_eV": 0.54, "hole_barrier_eV": 0.58, "work_of_separation_J_per_m2": 1.71, "shortest_distance_across_A": 2.74, "interface_dipole_eV": -1.68}, "standard_errors": {}, "definitions": {"electron_barrier_eV": "The substrate's conduction edge less the Fermi level.", "hole_barrier_eV": "The Fermi level less the substrate's valence edge.", "work_of_separation_J_per_m2": "The energy to part the interface into two relaxed slabs, with the film still strained.", "shortest_distance_across_A": "The shortest distance between an atom of the substrate and one of the film.", "interface_dipole_eV": "How far joining raises the film's levels against the substrate's, from where a common vacuum level puts them."}, "search": ["the learned potential PET-MAD, with D3's dispersion, relaxed 32 placings, and has a work of separation of 1.64 J/m² for this one", "InSe ends, before relaxing and in one cell of its face, in Se, In at 1.3 Å", "Pm ends, before relaxing and in one cell of its face, in Pm, Pm at 2.9 Å", "the potential has no spin, and was given La in place of Pm"], "other_endings": [], "bonding": "shortest distance across 2.74 Å (Pm–Se, the film's atom first); contacts within 1.17 times their covalent radii and 0.7 Å of both atoms' shortest: Pm–Se 23.8 per nm² at 2.74–3.24 Å", "structure": {"cell_A": [[0.0, 6.973, 0.0], [-6.038, -3.486, 0.0], [0.0, 0.0, 48.0]], "symbols": "Se In In Se Se In In Se Se In In Se Se In In Se Se In In Se Se In In Se Se In In Se Se In In Se Se In In Se Pm Pm Pm Pm Pm Pm Pm Pm Pm Pm Pm Pm Pm Pm Pm Pm", "substrate_atoms": 36, "positions_from_the_learned_potential_A": [[-4.02, 2.33, 6.73], [-2.01, 1.17, 7.99], [-2.01, 1.16, 10.79], [-4.03, 2.32, 12.06], [-2.01, 1.16, 15.19], [-4.03, 2.32, 16.46], [-4.03, 2.32, 19.25], [-2.01, 1.16, 20.52], [-4.03, 2.32, 23.64], [-2.0, 1.16, 24.92], [-2.0, -1.05, 27.28], [-2.18, -0.9, 30.22], [-6.03, -1.16, 6.73], [-4.02, -2.32, 7.99], [-4.03, -2.32, 10.79], [-6.04, -1.16, 12.06], [-4.03, -2.32, 15.19], [-6.04, -1.16, 16.46], [-6.04, -1.16, 19.25], [-4.03, -2.32, 20.52], [-6.04, -1.16, 23.64], [-4.05, -2.33, 25.05], [-2.29, 2.92, 27.2], [-4.16, 2.28, 29.09], [-2.01, -1.16, 6.73], [-6.03, 1.17, 7.99], [-6.04, 1.16, 10.79], [-2.01, 5.81, 12.06], [-6.04, 1.16, 15.19], [-2.01, 5.81, 16.46], [-2.01, 5.81, 19.25], [-6.04, 1.16, 20.52], [-2.01, 5.81, 23.64], [-0.0, 4.66, 24.88], [-4.76, 0.16, 27.27], [-0.31, 2.21, 29.06], [-0.31, 0.61, 41.27], [-1.3, 5.85, 38.16], [-5.46, 2.27, 34.67], [-2.29, 4.76, 32.78], [-0.31, 4.09, 41.27], [-1.3, 2.37, 38.16], [-5.44, -0.98, 34.67], [-2.24, 1.87, 31.57], [-3.33, -1.14, 41.27], [-4.32, 4.11, 38.16], [-2.73, 3.61, 35.44], [-5.55, 3.73, 31.22], [-3.33, 2.35, 41.27], [-4.32, 0.62, 38.16], [-2.21, 0.49, 34.96], [-4.93, 0.23, 31.09]], "relaxed_positions_A": [[-4.02, 2.33, 6.73], [-2.01, 1.17, 7.99], [-2.01, 1.16, 10.79], [-4.03, 2.32, 12.06], [-2.01, 1.16, 15.19], [-4.03, 2.32, 16.46], [-4.03, 2.32, 19.25], [-2.01, 1.16, 20.52], [-4.03, 2.32, 23.64], [-2.01, 1.18, 24.96], [-1.73, -0.94, 27.29], [-2.35, -0.79, 30.11], [-6.03, -1.16, 6.73], [-4.02, -2.32, 7.99], [-4.03, -2.32, 10.79], [-6.04, -1.16, 12.06], [-4.03, -2.32, 15.19], [-6.04, -1.16, 16.46], [-6.04, -1.16, 19.25], [-4.03, -2.32, 20.52], [-6.04, -1.16, 23.64], [-4.03, -2.32, 24.96], [-2.39, 3.05, 27.16], [-4.19, 2.05, 29.01], [-2.01, -1.16, 6.73], [-6.03, 1.17, 7.99], [-6.04, 1.16, 10.79], [-2.01, 5.81, 12.06], [-6.04, 1.16, 15.19], [-2.01, 5.81, 16.46], [-2.01, 5.81, 19.25], [-6.04, 1.16, 20.52], [-2.01, 5.81, 23.64], [0.01, 4.64, 24.94], [-4.66, -0.1, 27.2], [-0.43, 2.3, 29.03], [-0.42, 0.12, 41.01], [-1.41, 5.37, 37.9], [-5.31, 2.14, 34.36], [-2.31, 4.91, 32.53], [-0.42, 3.61, 41.01], [-1.41, 1.88, 37.9], [-5.56, -1.46, 34.37], [-2.38, 1.8, 31.57], [-3.43, -1.62, 41.01], [-4.43, 3.63, 37.9], [-2.34, 3.73, 35.28], [-5.63, 3.65, 30.81], [-3.43, 1.86, 41.01], [-4.43, 0.14, 37.9], [-2.52, 0.21, 35.0], [-5.13, 0.15, 31.24]], "largest_force_eV_per_A": 0.059}, "notes_on_the_results": {"warnings": ["The joined cell has rearranged, moving an atom of Se in InSe by 4.2 Å and an atom of Pm in Pm by 1.4 Å, and another search could end elsewhere.", "The crystals have begun to react or mix, and the values include that. These atoms have lost at least half of their shortest bonds to their own crystal, and are bonded to the other: 1 Se of InSe (from In to Pm).", "In the joined cell, through much of the slab of Pm, some distances between neighbours have changed by about 0.4 Å beyond any strain, so it may no longer have the structure that is named."]}, "run_times": ["structure search with the learned potential PET-MAD and D3 (52 atoms): 117 s on 16 vCPUs (AMD EPYC).", "r²SCAN+rVV10 potentials and edges of a bulk crystal in our DFT code (8 atoms): 8 s on 16 vCPUs (Intel Xeon).", "HSE06 band edges of a bulk crystal in our DFT code (8 atoms): 14 s on 16 vCPUs (Intel Xeon).", "r²SCAN+rVV10 relaxation of a slab in our DFT code, 3 runs (16 to 52 atoms): 54 to 553 s each on 16 vCPUs (AMD EPYC).", "r²SCAN+rVV10 single point of a slab in our DFT code, 3 runs (16 to 52 atoms): 44 to 126 s each on 16 vCPUs (AMD EPYC, Intel Xeon)."]}